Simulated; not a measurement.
{"material": "F-43m ScPtSb(100) on Fd-3m Ge(100)", "family": "junctions of semiconductors and insulators", "design": {"substrate": "Ge", "film": "ScPtSb", "fit": 1}, "method": "One abrupt interface between two stoichiometric slabs in vacuum, at 0 K, with the film strained to the substrate. Indices are on the axes of each space group's standard setting. Each crystal was relaxed beforehand in r²SCAN+rVV10 in VASP. The learned potential PET-MAD ranked its faces and endings, and with D3 chose the arrangement, and but for magnetic metals and some other magnets set the film's thinning and inner displacements and each slab's far face, which DFT holds as they are. r²SCAN+rVV10 in our DFT code (PAW, 480 eV, dipole correction) relaxed up to 6 Å on each side of the interface, and the same atoms of each slab alone, for up to three pairs of endings. The values are those of the pair with the highest work of separation less the cost of its two cuts, which is the potential's less what the bare slabs gain in DFT. Band edges are those of the unstrained bulk crystals in HSE06, plus any spin–orbit shift from r²SCAN in VASP, lined up by the atoms' potentials in each slab's middle, and followed to the interface along any field there.", "check_against_measurements": {"summary": "The valence offsets were compared with published measurements on 103 pairs, whatever face was measured, and the conduction offsets on 40, many of them derived from measured gaps. They were 0.91 and 0.93 eV off (root mean square). Half of the valence offsets were within 0.38 eV, but 19 missed by over 1 eV, and the worst by 3.9 eV. Sorted afterwards, those with a face that is said to be made neutral by a partly filled plane, or with a warning of a field, did no better than predicting no change, and those with a gap of over 6 eV were about 1.2 eV off. The work and the dipole are unchecked. About a fifth of the library was added after this comparison: most of its magnets, ordered alloys and semimetals, every crystal of over 24 atoms, and those with Pr, Nd or a noble gas.", "properties": {"valence offset": {"bar": "missed, with a mean error in a change of 0.92 eV, against a bar of 0.35 and 1.76 for predicting no change", "least_change_taken_as_resolved": "0.95 eV"}, "conduction offset": {"bar": "missed, with a mean error in a change of 0.70 eV, against a bar of 0.35 and 1.42 for predicting no change", "least_change_taken_as_resolved": "0.95 eV"}}}, "known_limit": "Our DFT code often warns that a k-mesh, which is shifted off Γ, lacks the crystal's symmetry. For 107 bulk crystals with that warning, the HSE06 gaps were within 0.1 eV of VASP's. Its effect on the slabs is untested.", "warnings": ["Nothing tests how far the two crystals would react in time, or whether this interface could be grown. Other faces, endings or oxygen contents can give very different values."], "caution": "Some of these results are doubtful; see the notes after them.", "substrate": {"formula": "Ge", "space_group": "Fd-3m", "lattice_lengths_A": [5.658, 5.658, 5.658], "face": "(100)", "cells_in_the_ending": 1, "outer_planes_before_relaxing": "Ge, Ge at 1.4 Å, Ge at 2.8 Å", "hse06_gap_eV": 0.67, "r2scan_rvv10_gap_without_spin_orbit_coupling_eV": 0.44, "spin_orbit_coupling_included": true, "bare_ionisation_energy_eV": 4.46, "bare_electron_affinity_eV": 3.79}, "film": {"formula": "ScPtSb", "space_group": "F-43m", "lattice_lengths_A": [6.338, 6.338, 6.338], "face": "(100)", "cells_in_the_ending": 2, "outer_planes_before_relaxing": "Pt, Sc₂Sb₂ at 1.6 Å", "on_the_relaxed_bare_face": "each element's outermost atom lies at a depth of 0.0 Å for Pt, 1.0 Å for Sb and 1.2 Å for Sc", "note": "The lattice lengths are the unstrained crystal's, and the bare levels the strained film's.", "hse06_gap_eV": 0.78, "r2scan_rvv10_gap_without_spin_orbit_coupling_eV": 0.75, "spin_orbit_coupling_included": true, "bare_ionisation_energy_eV": 3.99, "bare_electron_affinity_eV": 3.21}, "fit": "4 cells of ScPtSb(100) on 5 of Ge(100), with [011] along [01-3], in 80.0 Å² and 174 atoms; the film is strained by −0.2% and −0.2% in the plane and +0.3% along its normal", "values": {"valence_offset_eV": 0.12, "conduction_offset_eV": 0.22, "work_of_separation_J_per_m2": 1.61, "shortest_distance_across_A": 2.42, "interface_dipole_eV": -0.36, "alignment": "between types I and II, as the two valence edges are nearly level"}, "standard_errors": {}, "definitions": {"valence_offset_eV": "The film's valence edge less the substrate's.", "conduction_offset_eV": "The film's conduction edge less the substrate's.", "work_of_separation_J_per_m2": "The energy to part the interface into two relaxed slabs, with the film still strained.", "shortest_distance_across_A": "The shortest distance between an atom of the substrate and one of the film.", "interface_dipole_eV": "How far joining raises the film's levels against the substrate's, from where a common vacuum level puts them."}, "search": ["the learned potential PET-MAD, with D3's dispersion, relaxed 32 placings, and has a work of separation of 1.68 J/m² for this one", "Ge ends, before relaxing and in one cell of its face, in Ge, Ge at 1.4 Å, Ge at 2.8 Å", "ScPtSb(100) is made neutral by a partly filled outer plane, and ends, before relaxing and in 2 cells of its face, in Pt, Sc₂Sb₂ at 1.6 Å", "the far face of Ge, away from the interface, is capped with hydrogen, which the count of atoms includes"], "other_endings": [], "bonding": "shortest distance across 2.42 Å (Pt–Ge, the film's atom first); contacts within 1.17 times their covalent radii and 0.7 Å of both atoms' shortest: Pt–Ge 6.2 per nm² at 2.42–2.61 Å, Sc–Ge 3.7 per nm² at 2.75–3.27 Å, Sb–Ge 1.2 per nm² at 2.88 Å", "structure": {"cell_A": [[4.001, 8.002, 0.0], [-8.002, 4.001, 0.0], [0.0, 0.0, 60.48]], "symbols": "Ge Ge Ge Ge Ge Ge Ge Ge Ge Ge Ge Ge Ge Ge Ge Ge H H Ge Ge Ge Ge Ge Ge Ge Ge Ge Ge Ge Ge Ge Ge Ge Ge H H Ge Ge Ge Ge Ge Ge Ge Ge Ge Ge Ge Ge Ge Ge Ge Ge H H Ge Ge Ge Ge Ge Ge Ge Ge Ge Ge Ge Ge Ge Ge Ge Ge H H Ge Ge Ge Ge Ge Ge Ge Ge Ge Ge Ge Ge Ge Ge Ge Ge H H Pt Sc Sb Sc Sb Pt Pt Sc Sb Sc Sb Pt Pt Sc Sb Sc Sb Pt Pt Sc Sb Sc Sb Pt Pt Sc Sb Sc Sb Pt Pt Sc Sb Sc Sb Pt Pt Sc Sb Sc Sb Pt Pt Sc Sb Sc Sb Pt Pt Sc Sb Sc Sb Pt Pt Sc Sb Sc Sb Pt Pt Sc Sb Sc Sb Pt Pt Sc Sb Sc Sb Pt Pt Sc Sb Sc Sb Pt Pt Sc Sb Sc Sb Pt", "substrate_atoms": 90, "positions_from_the_learned_potential_A": [[-4.0, 6.01, 8.71], [-4.0, 4.01, 10.09], [-2.0, 4.01, 11.5], [-2.0, 6.01, 12.92], [-4.0, 6.0, 14.33], [-4.0, 8.0, 15.75], [-2.0, 8.0, 17.16], [-2.0, 6.0, 18.58], [-4.0, 6.0, 19.99], [-4.0, 4.0, 21.41], [-2.0, 4.0, 22.82], [-2.0, 6.0, 24.23], [-4.0, 5.96, 25.63], [-3.99, 3.95, 27.05], [-2.05, 4.06, 28.57], [-2.78, 5.95, 30.06], [-2.81, 6.02, 7.76], [-5.19, 6.01, 7.77], [-4.0, 10.01, 8.71], [-4.0, 8.01, 10.09], [-2.0, 8.01, 11.5], [-2.0, 10.01, 12.92], [-4.0, 10.0, 14.33], [-4.0, 12.0, 15.75], [-6.0, 4.0, 17.16], [-2.0, 10.0, 18.58], [-4.0, 10.0, 19.99], [-4.0, 8.0, 21.41], [-2.0, 8.0, 22.82], [-2.0, 10.0, 24.23], [-3.99, 10.04, 25.64], [-3.97, 7.98, 26.99], [-2.09, 7.87, 28.55], [-2.38, 10.03, 29.69], [-2.81, 10.02, 7.76], [2.81, 6.01, 7.77], [0.01, 2.01, 8.71], [0.0, 0.01, 10.09], [-6.0, 4.01, 11.5], [-6.0, 6.01, 12.92], [-0.0, 2.0, 14.33], [-0.0, 4.0, 15.75], [-6.0, 8.0, 17.16], [-6.0, 6.0, 18.58], [0.0, 2.0, 19.99], [0.0, 0.0, 21.41], [-6.0, 4.0, 22.82], [-6.0, 6.0, 24.23], [-0.0, 2.12, 25.64], [-0.01, 0.12, 26.98], [-6.04, 4.09, 28.4], [-5.4, 6.0, 29.89], [-6.81, 6.02, 7.76], [-1.19, 2.01, 7.77], [0.01, 6.01, 8.71], [0.0, 4.01, 10.09], [-6.0, 8.01, 11.5], [2.0, 6.01, 12.92], [-0.0, 6.0, 14.33], [-0.0, 8.0, 15.75], [2.0, 8.0, 17.16], [2.0, 6.0, 18.58], [0.0, 6.0, 19.99], [-0.0, 4.0, 21.41], [-6.0, 8.0, 22.82], [2.0, 6.0, 24.23], [-0.0, 5.96, 25.67], [0.02, 4.04, 27.2], [-5.88, 8.07, 28.53], [3.02, 6.1, 29.85], [1.19, 6.02, 7.76], [-1.19, 6.01, 7.77], [-4.0, 2.01, 8.71], [0.0, 8.01, 10.09], [2.0, 8.01, 11.5], [-2.0, 2.0, 12.92], [-0.0, 10.0, 14.33], [-4.0, 4.0, 15.75], [-2.0, 4.0, 17.16], [-2.0, 2.0, 18.58], [-4.0, 2.0, 19.99], [-0.0, 8.0, 21.41], [2.0, 8.0, 22.82], [-2.0, 2.0, 24.23], [-0.0, 9.91, 25.69], [-0.01, 7.89, 27.18], [2.09, 7.93, 28.5], [-2.47, 1.94, 29.75], [-2.81, 2.02, 7.76], [-1.19, 10.01, 7.77], [-1.2, 3.4, 52.72], [-3.22, 4.41, 51.52], [-6.12, 3.55, 51.72], [0.83, 2.38, 51.53], [-4.28, 7.24, 51.71], [-0.19, 0.4, 50.01], [1.81, 4.4, 50.01], [-4.2, 7.39, 48.44], [0.8, 2.4, 48.42], [-0.19, 5.4, 48.44], [2.81, 6.39, 48.42], [-1.19, 3.4, 46.86], [-5.19, 5.4, 46.86], [-3.19, 4.4, 45.27], [-0.19, 5.4, 45.27], [0.81, 2.4, 45.27], [-4.19, 7.4, 45.27], [-0.19, 0.39, 43.68], [1.81, 4.4, 43.68], [-2.19, 1.4, 42.09], [0.81, 2.4, 42.09], [-0.19, 5.4, 42.09], [2.81, 6.4, 42.09], [-1.19, 3.4, 40.5], [-5.19, 5.4, 40.5], [-3.19, 4.4, 38.91], [-0.19, 5.4, 38.91], [0.81, 2.4, 38.91], [-4.19, 7.4, 38.91], [-0.19, 0.39, 37.32], [1.81, 4.4, 37.32], [-2.2, 1.39, 35.73], [0.79, 2.4, 35.72], [-0.19, 5.39, 35.71], [2.79, 6.41, 35.74], [-1.2, 3.4, 34.09], [-5.18, 5.4, 34.21], [2.84, 6.41, 32.59], [-0.17, 5.33, 32.41], [0.79, 2.22, 32.53], [-4.15, 7.4, 32.7], [1.87, 4.18, 31.11], [-3.2, 9.4, 52.72], [2.78, 6.41, 51.52], [-0.12, 5.55, 51.72], [-1.17, 8.38, 51.53], [-2.28, 1.24, 51.71], [-2.19, 6.4, 50.01], [-4.2, 2.4, 50.01], [-2.2, 1.39, 48.44], [-1.2, 8.4, 48.42], [-6.19, 3.4, 48.44], [-3.19, 4.39, 48.42], [-3.19, 9.4, 46.86], [0.81, 7.4, 46.86], [2.81, 6.4, 45.27], [-6.19, 3.4, 45.27], [-1.19, 8.4, 45.27], [-2.19, 1.4, 45.27], [-2.19, 6.4, 43.68], [-4.19, 2.4, 43.68], [-4.19, 7.4, 42.09], [-1.19, 8.4, 42.09], [-6.19, 3.4, 42.09], [-3.19, 4.4, 42.09], [-3.19, 9.4, 40.5], [0.81, 7.4, 40.5], [2.81, 6.4, 38.91], [-6.19, 3.4, 38.91], [-1.19, 8.4, 38.91], [-2.19, 1.4, 38.91], [-2.19, 6.4, 37.32], [-4.19, 2.4, 37.32], [-4.19, 7.4, 35.8], [-1.17, 8.39, 35.73], [-6.18, 3.4, 35.78], [-3.17, 4.39, 35.73], [-3.18, 9.4, 34.23], [0.78, 7.36, 34.1], [-3.2, 4.51, 32.47], [-6.27, 3.43, 32.66], [-1.3, 8.2, 32.52], [-2.17, 1.4, 32.52], [-4.41, 2.26, 31.19]], "relaxed_positions_A": [[-4.0, 6.01, 8.71], [-4.0, 4.01, 10.09], [-2.0, 4.01, 11.5], [-2.0, 6.01, 12.92], [-4.0, 6.0, 14.33], [-4.0, 8.0, 15.75], [-2.0, 8.0, 17.16], [-2.0, 6.0, 18.58], [-4.0, 6.0, 19.99], [-4.0, 4.0, 21.41], [-2.0, 4.0, 22.82], [-2.0, 6.0, 24.23], [-4.0, 5.96, 25.63], [-3.97, 3.94, 27.03], [-2.04, 4.04, 28.56], [-2.78, 5.94, 29.99], [-2.81, 6.02, 7.76], [-5.19, 6.01, 7.77], [-4.0, 10.01, 8.71], [-4.0, 8.01, 10.09], [-2.0, 8.01, 11.5], [-2.0, 10.01, 12.92], [-4.0, 10.0, 14.33], [-4.0, 12.0, 15.75], [-6.0, 4.0, 17.16], [-2.0, 10.0, 18.58], [-4.0, 10.0, 19.99], [-4.0, 8.0, 21.41], [-2.0, 8.0, 22.82], [-2.0, 10.0, 24.23], [-4.0, 10.03, 25.64], [-3.99, 7.97, 26.98], [-2.08, 7.84, 28.5], [-2.36, 10.01, 29.6], [-2.81, 10.02, 7.76], [2.81, 6.01, 7.77], [0.01, 2.01, 8.71], [0.0, 0.01, 10.09], [-6.0, 4.01, 11.5], [-6.0, 6.01, 12.92], [0.0, 2.0, 14.33], [0.0, 4.0, 15.75], [-6.0, 8.0, 17.16], [-6.0, 6.0, 18.58], [0.0, 2.0, 19.99], [0.0, 0.0, 21.41], [-6.0, 4.0, 22.82], [-6.0, 6.0, 24.23], [-0.0, 2.1, 25.64], [-0.0, 0.11, 26.98], [-6.01, 4.09, 28.38], [-5.38, 6.02, 29.84], [-6.81, 6.02, 7.76], [-1.19, 2.01, 7.77], [0.01, 6.01, 8.71], [0.0, 4.01, 10.09], [-6.0, 8.01, 11.5], [2.0, 6.01, 12.92], [0.0, 6.0, 14.33], [0.0, 8.0, 15.75], [2.0, 8.0, 17.16], [2.0, 6.0, 18.58], [0.0, 6.0, 19.99], [0.0, 4.0, 21.41], [-6.0, 8.0, 22.82], [2.0, 6.0, 24.23], [-0.01, 5.96, 25.65], [0.02, 4.04, 27.18], [-5.9, 8.13, 28.52], [3.07, 6.1, 29.88], [1.19, 6.02, 7.76], [-1.19, 6.01, 7.77], [-4.0, 2.01, 8.71], [0.0, 8.01, 10.09], [2.0, 8.01, 11.5], [-2.0, 2.0, 12.92], [0.0, 10.0, 14.33], [-4.0, 4.0, 15.75], [-2.0, 4.0, 17.16], [-2.0, 2.0, 18.58], [-4.0, 2.0, 19.99], [0.0, 8.0, 21.41], [2.0, 8.0, 22.82], [-2.0, 2.0, 24.23], [-0.0, 9.91, 25.68], [0.01, 7.88, 27.15], [2.11, 7.89, 28.5], [-2.52, 1.9, 29.72], [-2.81, 2.02, 7.76], [-1.19, 10.01, 7.77], [-1.19, 3.44, 52.74], [-3.22, 4.45, 51.55], [-6.11, 3.59, 51.74], [0.83, 2.42, 51.55], [-4.27, 7.28, 51.73], [-0.19, 0.44, 50.03], [1.81, 4.44, 50.03], [-4.19, 7.43, 48.47], [0.81, 2.44, 48.44], [-0.19, 5.44, 48.47], [2.82, 6.43, 48.44], [-1.19, 3.44, 46.88], [-5.19, 5.44, 46.88], [-3.19, 4.44, 45.29], [-0.19, 5.44, 45.29], [0.82, 2.44, 45.29], [-4.19, 7.44, 45.29], [-0.19, 0.43, 43.7], [1.82, 4.44, 43.7], [-2.19, 1.44, 42.11], [0.82, 2.44, 42.11], [-0.19, 5.44, 42.11], [2.82, 6.44, 42.11], [-1.19, 3.44, 40.52], [-5.19, 5.44, 40.52], [-3.19, 4.44, 38.93], [-0.19, 5.44, 38.93], [0.82, 2.44, 38.93], [-4.19, 7.44, 38.93], [-0.19, 0.43, 37.34], [1.82, 4.44, 37.34], [-2.19, 1.44, 35.74], [0.8, 2.44, 35.74], [-0.18, 5.43, 35.71], [2.8, 6.45, 35.76], [-1.18, 3.44, 34.14], [-5.17, 5.42, 34.24], [2.82, 6.44, 32.6], [-0.15, 5.37, 32.45], [0.78, 2.26, 32.54], [-4.16, 7.42, 32.72], [1.88, 4.18, 31.11], [-3.19, 9.44, 52.74], [2.78, 6.45, 51.55], [-0.11, 5.59, 51.74], [-1.17, 8.42, 51.55], [-2.27, 1.28, 51.73], [-2.19, 6.44, 50.03], [-4.19, 2.44, 50.03], [-2.19, 1.43, 48.47], [-1.19, 8.44, 48.44], [-6.19, 3.44, 48.47], [-3.19, 4.43, 48.44], [-3.19, 9.44, 46.88], [0.82, 7.44, 46.88], [2.82, 6.44, 45.29], [-6.19, 3.44, 45.29], [-1.19, 8.44, 45.29], [-2.19, 1.44, 45.29], [-2.19, 6.44, 43.7], [-4.19, 2.44, 43.7], [-4.19, 7.44, 42.11], [-1.19, 8.44, 42.11], [-6.19, 3.44, 42.11], [-3.19, 4.44, 42.11], [-3.19, 9.44, 40.52], [0.82, 7.44, 40.52], [2.82, 6.44, 38.93], [-6.19, 3.44, 38.93], [-1.19, 8.44, 38.93], [-2.19, 1.44, 38.93], [-2.19, 6.44, 37.34], [-4.19, 2.44, 37.34], [-4.19, 7.43, 35.8], [-1.18, 8.43, 35.75], [-6.18, 3.44, 35.79], [-3.17, 4.43, 35.74], [-3.19, 9.43, 34.25], [0.79, 7.43, 34.13], [-3.14, 4.61, 32.47], [-6.26, 3.46, 32.67], [-1.3, 8.25, 32.52], [-2.18, 1.47, 32.54], [-4.44, 2.29, 31.14]], "largest_force_eV_per_A": 0.063}, "notes_on_the_results": {"warnings": ["ScPtSb's bare levels, and so the dipole, are those of its partly filled plane, and may be far from a real surface's. So may the line-up, where the crystals hardly bond.", "The joined cell has next to no gap in r²SCAN, so the offsets depend on how the states there are filled.", "Alone, the slab of Ge has rearranged, moving an atom of Ge by 1.2 Å. Its bare levels are that slab's, and the work is measured against it."]}, "run_times": ["structure search with the learned potential PET-MAD and D3 (174 atoms): 288 s on 16 vCPUs (AMD EPYC).", "r²SCAN+rVV10 potentials and edges of a bulk crystal in our DFT code, 2 runs (2 to 3 atoms): 3 to 5 s each on 16 vCPUs (AMD EPYC).", "HSE06 band edges of a bulk crystal in our DFT code, 2 runs (2 to 3 atoms): 4 to 10 s each on 16 vCPUs (AMD EPYC).", "r²SCAN+rVV10 relaxation of a slab in our DFT code, 3 runs (84 to 174 atoms): 91 to 447 s each on 16 vCPUs (AMD EPYC).", "r²SCAN+rVV10 single point of a slab in our DFT code (174 atoms): 998 s on 60 vCPUs (Intel Xeon).", "r²SCAN+rVV10 single point of a slab in our DFT code, 2 runs (84 to 90 atoms): 104 to 120 s each on 16 vCPUs (AMD EPYC)."]}